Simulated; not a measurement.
{"formula": "SrAsF5", "space_group": "Pbcm", "property": "dielectric response", "method": {"name": "r²SCAN perturbation theory, at 0 K", "program": "dft", "known_error": "In our tests against measurements, in r²SCAN, electronic permittivities of main-group and closed-shell compounds were typically 4% too high (65 crystals), and static ones under 20 were 4% off (85, mostly measured at room temperature)."}, "notes": ["The indices and the reflectance, at normal incidence, hold well below the gap and above the vibrations, and the polarisability is by Clausius and Mossotti's relation. A single permittivity is a mean over directions, and the single index and the reflectance follow from the mean electronic permittivity. The principal indices are listed lowest first, and the birefringence is their spread.", "Tensors have x along a and y in the plane of a and b, and a Born tensor is that of the atom at its site's listed position, with a row for each direction of the field. An element's sites are numbered in the structure's order.", "The listed frequencies are harmonic, at Γ and transverse, with each degenerate set given once. Stability away from Γ wasn't calculated.", "The remaining notes are on the crystal's structure and ground state.", "The gap of a halide in r²SCAN is typically 25 to 35% too narrow, by our tests."], "structure": {"cell": {"a": 4.407, "b": 8.725, "c": 10.788}, "sites": [["Sr", "4c", -0.0096, 0.25, 0], ["As", "4d", 0.3697, 0.5653, 0.25], ["F", "4d", 0.089, 0.7144, 0.25], ["F", "8e", 0.0982, 0.0108, 0.6176], ["F", "8e", 0.5257, 0.6968, 0.1153]], "relaxed_in": "r²SCAN", "starting_structure": "a guess, made by putting other elements into another crystal's structure, and relaxing or resizing it with learned potentials"}, "values": {"static_permittivity": 12.9, "electronic_permittivity": 2.41, "ionic_permittivity": 10.4, "refractive_index": 1.55, "principal_refractive_indices": [1.53, 1.531, 1.599], "birefringence": 0.07, "reflectance_below_the_gap": 0.047, "electronic_polarisability_Å3_per_formula_unit": 7.93, "static_permittivity_tensor": [[6.8, 0, 0], [0, 11.7, 0], [0, 0, 20.0]], "electronic_permittivity_tensor": [[2.34, 0, 0], [0, 2.34, 0], [0, 0, 2.56]], "born_charges_e": [{"site": "Sr", "mean": 2.6, "tensor": [[2.46, 0, 0], [0, 2.49, -0.1], [0, -0.06, 2.84]]}, {"site": "As", "mean": 3.44, "tensor": [[3.12, 0.6, 0], [0.75, 3.04, 0], [0, 0, 4.16]]}, {"site": "F1", "mean": -0.99, "tensor": [[-1.05, 0.45, 0], [0.41, -1.04, 0], [0, 0, -0.87]]}, {"site": "F2", "mean": -1.27, "tensor": [[-1.15, 0.18, -0.65], [0.41, -1.12, 0.53], [-0.75, 0.33, -1.53]]}, {"site": "F3", "mean": -1.26, "tensor": [[-1.11, -0.36, 0.44], [-0.23, -1.13, 0.68], [0.33, 0.73, -1.54]]}], "infrared_active_frequencies_cm-1": [69, 71, 75, 90, 111, 113, 124, 125, 143, 145, 149, 156, 164, 241, 242, 252, 263, 267, 295, 298, 321, 345, 360, 375, 403, 415, 432, 435, 582, 603], "permittivity_that_each_adds": [0.26, 1.45, 0.01, 0.22, 1.87, 0.16, 0.38, 1.41, 0.0, 0.28, 1.32, 0.41, 0.05, 0.06, 0.01, 0.0, 0.01, 0.69, 0.9, 0.59, 0.13, 0.0, 0.0, 0.02, 0.0, 0.12, 0.03, 0.0, 0.03, 0.02], "other_optical_frequencies_cm-1": [43, 47, 63, 68, 74, 83, 87, 95, 95, 107, 110, 112, 123, 130, 132, 133, 134, 138, 152, 155, 159, 166, 188, 198, 224, 227, 241, 247, 248, 251, 257, 261, 288, 310, 310, 319, 321, 345, 376, 382, 385, 393, 404, 406, 409, 428, 428, 444, 502, 586, 600], "highest_polar_longitudinal_frequency_cm-1": 614}, "ground_state": {"method": "r²SCAN", "program": "dft", "energy_above_hull_meV_per_atom": 28, "magnetic_order": "none"}, "notes_on_the_results": {"notes": ["Of the 10.4 that the ions add to the mean permittivity, 1.87 comes from the vibration at 111 cm⁻¹ (kinetic energy 84% F and 15% Sr), 1.45 from that at 71 cm⁻¹ (96% F) and 1.41 from that at 125 cm⁻¹ (51% Sr and 49% F). The lowest vibration that adds 0.1 or more is at 69 cm⁻¹ (60% F and 39% Sr), and adds 0.26. The polar vibrations' mean frequency, weighted by what each adds and taken over inverse squares, is 117 cm⁻¹.", "The lowest optical vibration's kinetic energy is 43% F, 33% Sr and 24% As, and the highest one's 80% F and 20% As.", "The structure's symmetry forbids piezoelectricity."]}, "run_times": {"this_property": ["r²SCAN DFPT Γ-point phonons, permittivity and Born charges with their ground state (28 atoms, 45 k-points, further k-points of its own for the field's response): 1.9 min on 16 vCPUs (Intel Xeon)."]}}